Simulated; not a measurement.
{"subject": "Segregation of Si to the Σ3 (110) twist boundary of Mo (bcc)", "series": ["Guests at the Σ3 (110) twist boundary of Mo (bcc), in which the guest changes", "Si at the grain boundaries of Mo (bcc), in which the boundary changes", "Si at the Σ3 (110) twist boundary of bcc metals, in which the host changes"], "method": "Plane-wave PAW r²SCAN in our DFT code, at a cutoff of 450 eV, with no spin–orbit coupling, zero-point energy or entropy. The periodic cell has 156 sites and one guest for every 0.84 nm² of the boundary, 9.5 Å from its images. Its size is fixed, and its second boundary, whose atoms are held, is 15.6 Å away. The learned potential PET-MAD proposed forms at the boundary from 72 starts. r²SCAN relaxed 7 of those forms, mostly the likeliest to be lowest. The perfect crystal, in a cell of 128 sites, was searched likewise. The starts had the guest both on sites and in holes, and an atom that it replaces goes to the perfect crystal. The boundary has more symmetry than the whole cell, so some of the forms that were relaxed may be near copies. Only the lowest of any that match is listed. A guest beside a vacancy wasn't tried, and a large one may lie lower there. Relaxations ran to 0.015 eV/Å, looser than the program's default, on 4 k-points with a Gaussian smearing of 0.25 eV. Each energy is a single point on 23 k-points, at a smearing of 0.15 eV, with a search for lower electronic states, extrapolated to no smearing. In those the program solves a few k-points and interpolates to the rest, which isn't its default, and the search's trials take a coarser mesh. The other cells' meshes are about as dense. The other methods are such single points on r²SCAN's lowest structures, scaled to their own volume of Mo: PBEsol (300 eV, lengths × 0.9932) and RPBE (300 eV, lengths × 1.008). Neighbours are an element's atoms up to 1.25 times as far as its nearest. A segregation energy is a form's energy less that of the guest's lowest form in the perfect crystal, so a negative one means that the boundary binds it. Whether the guest would dissolve or precipitate isn't tested.", "known_errors": "In our tests on 14 cases in metals, twice the area moved the lowest segregation energy by 0.04 eV on average (6% of the mean size, and at most 0.20 eV), and the change in the work of separation by 0.05 eV on average (5% of the mean size, and at most 0.39 eV). Harder searches on other potentials found a form over 0.05 eV lower, in the bulk or at the boundary, in none of 40 random cases, and on the faces in 1 of 40.", "lab_check": "This sort missed its lab check, of segregation energies in metals. Differences between guests' enthalpies in one metal were off by 0.43 eV, or 139% of their measured size. The median of three of our higher-energy boundaries stood for a polycrystal. Ours is the lowest site's energy at 0 K, while a measurement is made hot, and averages over many sites.", "clean_boundary": {"method": "r²SCAN", "crystal": "bcc", "sigma": 3, "disorientation_deg": 60.0, "energy_J_m2": 0.673, "excess_volume_A": 0.07, "work_of_separation_J_m2": 5.39, "roomiest_hole_radius_A": 1.93, "roomiest_hole_radius_in_the_bulk_A": 1.76, "repeat_in_coincidence_cells": 1, "found_by": "A search of 2,604 trials on interatomic potentials, ranked by the learned PET-MAD, varied the grains' slide, the boundary's number of atoms and its repeat, at the crystal's composition. r²SCAN relaxed the lowest candidates, and this is the lowest of those that ended soundly, or the simplest that ties with it."}, "in_the_perfect_crystal": [{"form": "in place of Mo", "r²SCAN": {"site_without_the_guest": {"neighbours": "14 Mo at a mean 2.91 Å", "Voronoi_volume_A3": 15.6}, "guest_to_neighbours_A": {"Mo": [2.74, 2.74, 2.74, 2.74, 2.74, 2.74, 2.74, 2.74, 3.11, 3.11, 3.11, 3.11, 3.11, 3.11]}, "guest_Voronoi_volume_A3": 15.6, "largest_move_of_the_host_A": 0.04, "guest_Bader_charge_e": -0.56}}], "at_the_boundary": [{"form": "in place of Mo, 1.2 Å from the plane", "r²SCAN": {"site_without_the_guest": {"neighbours": "13 Mo at a mean 2.89 Å", "Voronoi_volume_A3": 15.8}, "guest_to_neighbours_A": {"Mo": [2.66, 2.67, 2.68, 2.68, 2.71, 2.71, 2.79, 2.82, 3.0, 3.08, 3.09, 3.16, 3.16]}, "guest_Voronoi_volume_A3": 15.5, "largest_move_of_the_host_A": 0.09, "guest_Bader_charge_e": -0.57, "segregation_energy_eV": -0.13}}, {"form": "in place of Mo, 1.2 Å from the plane", "r²SCAN": {"site_without_the_guest": {"neighbours": "13 Mo at a mean 2.89 Å", "Voronoi_volume_A3": 15.8}, "guest_to_neighbours_A": {"Mo": [2.65, 2.67, 2.67, 2.69, 2.71, 2.72, 2.78, 2.8, 2.99, 3.06, 3.08, 3.19, 3.25]}, "guest_Voronoi_volume_A3": 15.5, "largest_move_of_the_host_A": 0.11, "guest_Bader_charge_e": -0.58, "segregation_energy_eV": -0.12}}, {"form": "in place of Mo, 3.4 Å from the plane (the tightest site)", "r²SCAN": {"site_without_the_guest": {"neighbours": "14 Mo at a mean 2.90 Å", "Voronoi_volume_A3": 15.5}, "guest_to_neighbours_A": {"Mo": [2.71, 2.71, 2.73, 2.73, 2.73, 2.74, 2.74, 2.74, 3.04, 3.05, 3.11, 3.11, 3.13, 3.13]}, "guest_Voronoi_volume_A3": 15.4, "largest_move_of_the_host_A": 0.07, "guest_Bader_charge_e": -0.54, "segregation_energy_eV": 0.07}}, {"form": "in place of Mo, 1.1 Å from the plane (the roomiest site)", "r²SCAN": {"site_without_the_guest": {"neighbours": "14 Mo at a mean 2.93 Å", "Voronoi_volume_A3": 16.1}, "guest_to_neighbours_A": {"Mo": [2.71, 2.71, 2.72, 2.72, 2.73, 2.75, 2.76, 2.79, 3.09, 3.09, 3.11, 3.16, 3.18, 3.29]}, "guest_Voronoi_volume_A3": 15.8, "largest_move_of_the_host_A": 0.1, "guest_Bader_charge_e": -0.56, "segregation_energy_eV": 0.08}}], "lowest_form": {"segregation_energy_eV": {"r²SCAN": -0.13, "PBEsol": -0.11, "RPBE": -0.13}, "agreement": "The methods agree on the sign. In r²SCAN, PBEsol and RPBE the boundary binds the guest. They span 0.02 eV, or 15% of the largest.", "second_code": "On the same structures and the relaxations' k-points, VASP's r²SCAN differs from our DFT code's by -0.003 eV, or 2.3% of the value."}, "cohesion": {"method": "The cell is parted at the weakest cut that was found for the clean boundary (others may be as weak) by 13 Å of vacuum, with a dipole correction, and relaxed. The change in the work of separation is the guest's energy on the faces less that in its lowest form at the boundary (Rice and Wang's measure), so a positive one strengthens it and a negative one embrittles it. This is ideal brittle parting, with no plasticity, and it matters only as far as the guest gathers there. r²SCAN relaxed 1 of the potential's forms on the faces.", "lab_check": "This sort passed its lab check, of the sign of a guest's effect on cohesion in metals. Most of those measurements are loose, and the size of the change is unchecked.", "with_the_guest_in_its_lowest_form_on_or_just_under_either_face": {"form": "in place of Mo, in the outermost plane of a face", "r²SCAN": {"site_without_the_guest": {"neighbours": "10 Mo at a mean 2.86 Å"}, "guest_to_neighbours_A": {"Mo": [2.7, 2.7, 2.7, 2.7, 2.72, 2.72, 3.05, 3.05, 3.14, 3.14]}, "largest_move_of_the_host_A": 0.04, "guest_Bader_charge_e": -0.6, "change_in_work_function_eV": -0.05, "segregation_energy_eV": -1.15}, "change_in_work_of_separation_eV_per_guest": {"r²SCAN": -1.01, "PBEsol": -0.96, "RPBE": -0.94}, "at_this_coverage": {"r²SCAN": {"J_m2": -0.19, "percent_of_the_clean_work": -3.6}}, "agreement": "The methods agree on the sign. In r²SCAN, PBEsol and RPBE it lowers the work of separation of the boundary. They span 0.07 eV, or 7% of the largest."}, "with_the_guest_left_where_that_cut_finds_it": "the same form"}, "structure": {"about": "The lowest form at the boundary, relaxed in r²SCAN, in Å, from the guest outwards. The boundary is normal to z.", "cell": [[7.718, 5.457, 0.0], [-7.718, 5.457, 0.0], [-1.294, -1.03, 29.101]], "atoms": "Si 0.00 0.00 0.00; Mo 1.24 -0.94 -2.16; Mo 2.52 0.88 0.07; Mo -1.35 0.88 -2.13; Mo -1.31 -0.10 2.34; Mo -0.04 -2.71 0.07; Mo -0.06 2.71 0.08; Mo -2.63 -0.94 0.13; Mo 1.23 -0.99 2.34; Mo 1.21 1.77 -2.10; Mo -1.33 -1.83 -2.09; Mo 2.49 -1.84 0.07; Mo -2.62 1.77 0.13; Mo 1.23 1.73 2.34; Mo -1.35 2.66 2.44; Mo -1.35 -2.84 2.44; Mo -0.06 -0.03 -4.35; Mo 3.81 -0.02 -2.12; Mo 2.50 3.61 0.07; Mo -1.34 3.62 -2.11; Mo 1.23 -3.67 -2.13; Mo -3.92 -0.03 -2.12; Mo 1.23 -3.73 2.37; Mo 3.81 0.78 2.43; Mo -3.90 0.79 2.44; Mo -0.06 0.81 4.61; Mo 3.81 -1.94 2.44; Mo -3.90 -1.93 2.42; Mo -0.05 -1.92 4.61; Mo 2.52 0.88 -4.35; Mo -0.06 2.70 -4.34; Mo 3.80 2.70 -2.12; Mo -0.06 -2.76 -4.35; Mo 1.23 4.53 -2.13; Mo 3.81 -2.75 -2.12; Mo -2.63 -0.94 -4.35; Mo 5.09 -0.95 0.15; Mo 2.51 -0.10 4.62; Mo -5.21 0.88 0.08; Mo 2.52 -1.85 -4.35; Mo -2.63 1.80 -4.34; Mo 5.09 1.77 0.14; Mo -2.62 -1.01 4.62; Mo -2.61 1.70 4.62; Mo -0.05 3.54 4.63; Mo 2.51 2.63 4.61; Mo 2.51 -2.82 4.62; Mo 2.51 3.59 -4.33; Mo -2.63 -3.75 4.64; Mo -0.05 -4.65 4.63; Mo 5.09 -0.94 -4.34; Mo 1.23 -0.94 -6.58; Mo -1.34 0.88 -6.58; Mo 6.38 0.88 -2.11; Mo 6.37 -0.09 2.43; Mo -5.20 0.88 -4.35; Mo 5.10 1.80 -4.33; Mo 1.23 1.79 -6.58; Mo -0.06 5.43 -4.34; Mo -5.20 -0.10 4.62; Mo 5.09 -1.01 4.64; Mo -1.34 -1.85 -6.58; Mo -1.34 -0.10 6.84; Mo -6.49 -0.99 2.37; Mo 1.23 -1.01 6.84; Mo 1.23 1.72 6.84; Mo -1.34 2.63 6.85; Mo -1.34 -2.82 6.84; Mo 3.81 -0.03 -6.57; Mo -1.34 3.61 -6.57; Mo 1.23 -3.67 -6.57; Mo -3.91 -0.03 -6.57; Mo 7.67 0.01 0.08; Mo 3.80 0.81 6.85; Mo 1.23 -3.74 6.84; Mo -3.91 0.80 6.84; Mo 3.81 -1.93 6.84; Mo 3.81 2.70 -6.58; Mo 1.23 4.52 -6.57; Mo -3.91 -1.92 6.85; Mo -3.91 2.70 -6.58; Mo -0.05 -0.03 -8.80; Mo -0.05 0.81 9.08; Mo 6.37 0.88 -6.58; Mo 2.52 0.88 -8.81; Mo -0.05 2.70 -8.81; Mo -0.05 -2.76 -8.81; Mo -2.62 -0.94 -8.81; Mo -0.05 -1.92 9.08; Mo 2.52 -1.85 -8.81; Mo 6.38 -0.10 6.85; Mo -2.63 1.79 -8.81; Mo 2.51 -0.10 9.08; Mo -6.48 -1.01 6.84; Mo -2.63 -1.01 9.08; Mo -2.63 1.72 9.08; Mo -0.05 3.54 9.08; Mo 2.52 2.63 9.08; Mo 2.51 -2.83 9.08; Mo 2.52 3.61 -8.81; Mo -2.63 -3.73 9.08; Mo -0.05 -4.65 9.08; Mo 5.09 -0.94 -8.82; Mo -5.20 0.87 -8.81; Mo 5.09 1.79 -8.81; Mo -0.05 5.43 -8.80; Mo 5.09 -1.01 9.08; Mo -5.20 -0.10 9.08; Mo 1.24 -0.94 -11.03; Mo -1.34 0.88 -11.04; Mo 1.23 1.78 -11.02; Mo -1.34 -1.85 -11.04; Mo -1.34 -0.10 11.30; Mo 1.23 -1.00 11.30; Mo 1.23 1.72 11.30; Mo 3.81 -0.03 -11.04; Mo -1.34 2.63 11.30; Mo 1.24 -3.67 -11.02; Mo -1.34 3.60 -11.04; Mo -3.91 -0.03 -11.04; Mo -1.34 -2.83 11.30; Mo 3.80 0.81 11.29; Mo 1.23 -3.73 11.30; Mo -3.92 0.81 11.29; Mo 1.24 4.51 -11.03; Mo 3.81 2.70 -11.04; Mo -3.91 2.70 -11.04; Mo 3.80 -1.91 11.29; Mo -3.92 -1.91 11.29; Mo 6.38 0.88 -11.04; Mo 6.38 -0.10 11.30; Mo -6.49 -1.00 11.30; Mo -0.04 -0.02 -13.24; Mo 2.51 0.86 -13.23; Mo -0.04 2.71 -13.24; Mo -0.04 -2.75 -13.24; Mo -0.06 0.80 13.57; Mo -2.62 -0.93 -13.31; Mo 2.51 -1.87 -13.23; Mo -2.62 1.80 -13.31; Mo -0.06 -1.93 13.57; Mo 2.52 -0.10 13.50; Mo -2.64 -0.99 13.50; Mo -2.64 1.74 13.50; Mo 2.51 3.59 -13.23; Mo 2.52 2.63 13.50; Mo -0.06 3.53 13.57; Mo 2.52 -2.83 13.50; Mo -2.64 -3.72 13.50; Mo -5.21 0.86 -13.23; Mo 5.10 -0.93 -13.31; Mo -0.04 5.44 -13.24; Mo -0.06 -4.66 13.57; Mo 5.10 1.80 -13.31; Mo 5.08 -0.99 13.50; Mo -5.19 -0.10 13.50"}, "run_times": ["relaxations with the learned potential PET-MAD, which propose the guest's sites, 3 runs (128 to 156 atoms): 60 to 304 s each on 16 vCPUs (AMD EPYC, Intel Xeon).", "r²SCAN relaxation in our DFT code, 13 runs (128 to 156 atoms): 150 to 910 s each on 8 vCPUs (AMD EPYC, Intel Xeon).", "r²SCAN single point, with a search for lower electronic states, in our DFT code, 2 runs (128 to 156 atoms): 340 to 2,015 s each on 16 vCPUs (AMD EPYC).", "r²SCAN single point, with a search for lower electronic states, in our DFT code, 10 runs (128 to 156 atoms): 38 to 87 s each on one H200.", "PBEsol stresses of the perfect crystal, for its lattice, in our DFT code (1 atoms): 5 s on 16 vCPUs (AMD EPYC).", "PBEsol single point, with a search for lower electronic states, in our DFT code, 5 runs (128 to 156 atoms): 22 to 35 s each on one H200.", "PBEsol single point, with a search for lower electronic states, in our DFT code (128 atoms): 144 s on 16 vCPUs (AMD EPYC).", "RPBE stresses of the perfect crystal, for its lattice, in our DFT code (1 atoms): 4 s on 16 vCPUs (AMD EPYC).", "RPBE single point, with a search for lower electronic states, in our DFT code, 5 runs (128 to 156 atoms): 19 to 33 s each on one H200.", "RPBE single point, with a search for lower electronic states, in our DFT code (128 atoms): 100 s on 16 vCPUs (AMD EPYC).", "r²SCAN relaxation in our DFT code, 3 runs (156 atoms): 14 s each on one H200."]}